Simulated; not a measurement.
{"series": "Adsorption of compounds of Ta on a free monolayer of MoS₂, with one top S in 16 missing", "what_changes": "the ligands", "about": "These values are gathered from the members' own records, and the series may have further members that aren't given here. A pair of members is compared in the methods that have both. The methods disagree on it if two put it in opposite orders, each by more than any stated margin, and it's otherwise too close to tell if one is within that margin. Signs are counted likewise. A percentage is null where the mean size is within the margin. Agreement between methods doesn't show that they're right.", "quantities": [{"quantity": "adsorption energy, in eV", "methods_and_checks": ["Plane-wave PAW DFT, with one adsorbate in a periodic slab's cell. A learned potential proposed the poses, r²SCAN+rVV10 relaxed the best, and the other functionals took its lowest structure, which they relaxed again on metals and left as it was elsewhere, so another form may be lower in them. Each value is for the lowest structure found in which the adsorbate stays whole, counted from the clean slab and the free adsorbate, and is negative for binding. A member that reacted in every start, or in effect in its lowest structure, is missing. Reactions weren't searched for and no barrier was calculated, so a member with no remark on a lower product may be only metastable too. Members can also differ in their cell, as each one's coverage shows, and unlike surfaces in their slab's thickness and in how fully they're ended."], "members": [{"member": "TaCl5", "note": "0.7 per nm²; Ta partly bonded to the surface's S at 3.38 Å; its class is unchecked against measurements", "r²SCAN+rVV10": -0.57, "rev-vdW-DF2": -0.54, "RPBE-D3": -0.62, "HSE06-D3": -0.99, "ωB97M-V": -0.72}, {"member": "Ta(NMe2)5", "note": "0.7 per nm²; no bond to the surface; its class is unchecked against measurements; its own record has a doubt", "r²SCAN+rVV10": -0.89, "rev-vdW-DF2": -0.85, "RPBE-D3": -0.97, "HSE06-D3": -1.21}, {"member": "Ta(NtBu)(NEt2)3", "note": "0.7 per nm²; no bond to the surface; its class is unchecked against measurements; its own record has a doubt", "r²SCAN+rVV10": -1.09, "rev-vdW-DF2": -1.05, "RPBE-D3": -1.18, "HSE06-D3": -1.5}], "agreement": {"margin": 0.05, "all methods": {"on_each_member's_sign": {"agree": 3, "disagree": 0}, "on_each_pair's_order": {"agree": 3, "disagree": 0}}, "rev-vdW-DF2 against r²SCAN+rVV10": {"on_each_member's_sign": {"agree": 3, "disagree": 0}, "on_each_pair's_order": {"agree": 3, "disagree": 0}, "mean_difference": 0.0367, "mean_absolute_difference_as_percent_of_the_mean_size": 4.3, "mean_absolute_difference_in_changes_between_members_as_percent_of_their_mean_size": 1.9}, "RPBE-D3 against r²SCAN+rVV10": {"on_each_member's_sign": {"agree": 3, "disagree": 0}, "on_each_pair's_order": {"agree": 3, "disagree": 0}, "mean_difference": -0.0733, "mean_absolute_difference_as_percent_of_the_mean_size": 8.6, "mean_absolute_difference_in_changes_between_members_as_percent_of_their_mean_size": 7.7}, "HSE06-D3 against r²SCAN+rVV10": {"on_each_member's_sign": {"agree": 3, "disagree": 0}, "on_each_pair's_order": {"agree": 3, "disagree": 0}, "mean_difference": -0.383, "mean_absolute_difference_as_percent_of_the_mean_size": 45.1, "mean_absolute_difference_in_changes_between_members_as_percent_of_their_mean_size": 19.2}}}]}